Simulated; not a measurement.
{"material": "amorphous As₄₁Ge₁₄Se₄₅", "family": "chalcogenide glasses", "design": {"Ge": 14, "As": 41, "Sb": 0, "Si": 0, "Ga": 0, "chalcogens": {"Se": 100}}, "nominal_atomic_percent": {"As": 41, "Ge": 14, "Se": 45.0}, "method": "One small cell of this glass, which a learned potential quenched from the melt. r²SCAN-D3 in the DFT code relaxed the atoms without spin, in a cell whose volume the potential had set, and HSE06 was run on the result. A gap lies between a cell's highest filled and lowest empty levels at Γ. The gap without tail states leaves about four orbitals per hundred atoms out of each band. The formation energy is from the elements' crystals, with no correction. The quench is many orders of magnitude faster than any real melt's, and the glass has no hydrogen or pores, so a deposited film may be denser or lighter. This composition may crystallise or unmix when it is really melted. In tests r²SCAN-D3 lowered the potential's resting cells by 20 to 75 meV/atom, so the potential's structures are approximate.", "check_against_measurements": "None of these values has been checked against measurements.", "atoms_in_the_cell": {"As": 32, "Ge": 11, "Se": 35}, "shows_crystalline_order": false, "formation_energy_ev_per_atom": -0.07, "r2scan_gap_ev": 1.187, "r2scan_gap_without_tail_states_ev": 1.719, "hse06_gap_ev": 1.674, "hse06_gap_without_tail_states_ev": 2.217, "relaxation": {"converged": true, "steps": 10, "energy_change_ev": -2.247, "largest_force_left_ev_per_angstrom": 0.056}, "structure_from_the_learned_potential": {"cubic_cell_side_angstrom": 13.229, "positions_angstrom": {"As": [[1.988, 11.846, 8.116], [10.964, 7.856, 4.661], [10.517, 10.222, 3.917], [0.587, 0.058, 1.765], [0.882, 9.692, 4.189], [7.98, 1.033, 4.673], [7.574, 7.952, 4.049], [5.033, 13.058, 6.774], [12.818, 7.927, 2.99], [5.943, 8.046, 9.763], [3.994, 5.284, 12.557], [4.194, 3.222, 4.62], [0.37, 8.794, 6.515], [2.649, 8.169, 7.348], [10.781, 7.958, 11.894], [0.976, 7.179, 10.365], [4.027, 2.126, 6.888], [7.423, 2.39, 0.747], [5.968, 12.844, 4.501], [3.051, 11.857, 5.882], [7.361, 2.767, 6.299], [5.973, 11.045, 0.412], [5.083, 1.952, 0.11], [0.016, 4.983, 9.776], [8.393, 8.191, 9.348], [3.005, 9.803, 9.136], [5.835, 7.098, 7.478], [5.439, 10.3, 8.88], [12.03, 8.134, 9.673], [4.655, 3.223, 11.236], [0.793, 6.818, 12.818], [6.134, 9.428, 6.618]], "Ge": [[2.687, 11.271, 12.56], [8.959, 12.053, 11.901], [11.005, 1.614, 0.15], [0.418, 3.219, 6.847], [3.869, 9.559, 5.77], [6.019, 5.344, 2.306], [5.513, 13.036, 12.196], [8.023, 2.321, 11.596], [10.688, 1.638, 6.386], [12.534, 2.675, 3.477], [12.117, 11.595, 12.561]], "Se": [[11.948, 0.679, 4.609], [2.745, 12.295, 1.473], [7.769, 10.058, 12.361], [0.751, 10.256, 11.7], [3.519, 12.831, 10.956], [10.332, 2.627, 11.328], [4.298, 9.543, 12.787], [9.456, 6.639, 3.254], [3.906, 4.556, 1.654], [11.493, 6.096, 8.494], [13.217, 0.754, 12.671], [8.201, 10.17, 3.318], [4.69, 1.254, 3.323], [12.862, 4.495, 4.984], [3.041, 8.733, 3.723], [7.342, 0.164, 10.565], [13.091, 10.954, 7.447], [9.656, 12.949, 0.809], [1.775, 4.636, 8.159], [10.826, 3.237, 1.914], [9.552, 3.708, 6.012], [6.778, 3.931, 10.372], [12.064, 2.091, 8.248], [10.792, 11.722, 10.498], [7.668, 4.769, 0.725], [11.555, 9.609, 1.812], [11.77, 6.025, 12.887], [6.026, 7.703, 2.225], [1.7, 4.602, 12.467], [1.843, 1.46, 6.109], [8.192, 6.564, 7.534], [8.883, 6.704, 11.165], [1.344, 2.259, 2.365], [6.318, 4.478, 4.63], [9.0, 13.18, 6.571]]}}, "structure_relaxed_by_dft": {"cubic_cell_side_angstrom": 13.229, "positions_angstrom": {"As": [[1.999, 11.741, 7.959], [11.112, 7.757, 4.579], [11.125, 10.156, 3.751], [0.351, 0.266, 1.575], [1.101, 9.361, 4.253], [8.313, 0.434, 4.893], [7.825, 8.319, 3.747], [5.003, 12.862, 6.855], [13.054, 7.644, 2.968], [5.741, 7.659, 9.384], [3.889, 5.672, 12.71], [4.74, 2.873, 4.511], [0.572, 8.471, 6.538], [2.839, 8.089, 7.347], [10.662, 8.069, 11.707], [0.689, 7.244, 10.168], [4.231, 2.021, 6.779], [7.094, 2.83, 1.0], [6.196, 12.429, 4.759], [3.059, 11.797, 5.764], [7.628, 2.207, 6.448], [5.609, 11.238, 0.575], [4.766, 2.308, 0.344], [13.095, 4.93, 9.923], [8.172, 7.947, 9.164], [3.067, 9.787, 9.047], [5.921, 6.982, 6.986], [5.51, 10.071, 8.841], [11.693, 8.01, 9.405], [4.365, 3.505, 11.464], [0.595, 7.078, 12.646], [6.297, 9.432, 6.51]], "Ge": [[2.42, 11.378, 12.282], [8.722, 12.3, 12.046], [10.853, 1.853, 0.164], [0.66, 2.96, 6.99], [3.995, 9.525, 5.739], [5.893, 5.88, 2.717], [5.196, 0.159, 12.447], [7.767, 2.703, 11.885], [10.962, 1.182, 6.557], [12.6, 2.61, 3.568], [11.966, 11.613, 12.539]], "Se": [[12.122, 0.507, 4.56], [2.243, 12.042, 1.33], [7.586, 10.364, 12.722], [0.528, 10.647, 11.124], [3.324, 13.173, 11.004], [10.082, 2.949, 11.435], [4.132, 9.763, 12.594], [9.578, 6.865, 2.978], [3.716, 5.251, 1.813], [11.27, 5.812, 8.57], [12.949, 0.974, 12.513], [8.841, 10.515, 3.32], [5.092, 0.787, 3.338], [12.825, 4.288, 5.23], [3.308, 8.608, 3.647], [7.102, 0.486, 10.885], [13.201, 10.639, 7.425], [9.426, 0.088, 0.875], [1.74, 4.485, 8.353], [10.921, 3.378, 2.008], [9.8, 3.228, 6.336], [6.492, 4.05, 10.445], [12.472, 1.557, 8.327], [10.456, 11.868, 10.567], [7.199, 5.18, 0.7], [12.054, 9.378, 1.62], [11.618, 6.147, 12.755], [6.329, 8.204, 1.899], [1.592, 4.901, 12.473], [2.098, 1.491, 5.849], [8.147, 6.208, 7.447], [8.607, 6.926, 11.26], [1.374, 2.275, 2.315], [6.897, 3.845, 4.841], [9.429, 12.623, 6.81]]}}, "run_times": ["a learned potential's quench at 0.5 K/ps in LAMMPS, 4 melts to a run, 4 runs (400 atoms): 6,891 to 6,949 s each on 4 vCPUs (AMD EPYC).", "a learned potential's quench of 6 small cells in LAMMPS (78 atoms): 164 s on 4 vCPUs (AMD EPYC).", "r²SCAN-D3 relaxation, 6 runs (78 to 79 atoms): 145 to 352 s each on 16 vCPUs (AMD EPYC, Intel Xeon).", "r²SCAN-D3 single point, 6 runs (78 to 79 atoms): 10 to 34 s each on 16 vCPUs (AMD EPYC, Intel Xeon).", "HSE06 single point, 6 runs (78 to 79 atoms): 29 to 44 s each on 16 vCPUs (AMD EPYC)."]}